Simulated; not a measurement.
{"material": "Cmc2₁ Si₂N₂O(110) on P4₂/mnm SnO₂(100)", "family": "junctions of semiconductors and insulators", "design": {"substrate": "SnO2", "film": "Si2N2O", "fit": 1}, "method": "One abrupt interface between two stoichiometric slabs in vacuum, at 0 K, with the film strained to the substrate. Indices are on the axes of each space group's standard setting. Each crystal was relaxed beforehand in r²SCAN+rVV10 in VASP. The learned potential PET-MAD ranked its faces and endings, and with D3 chose the arrangement, and but for magnetic metals and some other magnets set the film's thinning and inner displacements and each slab's far face, which DFT holds as they are. r²SCAN+rVV10 in our DFT code (PAW, 480 eV, dipole correction) relaxed up to 6 Å on each side of the interface, and the same atoms of each slab alone, for up to three pairs of endings. The values are those of the pair with the highest work of separation less the cost of its two cuts, which is the potential's less what the bare slabs gain in DFT. Band edges are those of the unstrained bulk crystals in HSE06, plus any spin–orbit shift from r²SCAN in VASP, lined up by the atoms' potentials in each slab's middle, and followed to the interface along any field there.", "check_against_measurements": {"summary": "The valence offsets were compared with published measurements on 103 pairs, whatever face was measured, and the conduction offsets on 40, many of them derived from measured gaps. They were 0.91 and 0.93 eV off (root mean square). Half of the valence offsets were within 0.38 eV, but 19 missed by over 1 eV, and the worst by 3.9 eV. Sorted afterwards, those with a face that is said to be made neutral by a partly filled plane, or with a warning of a field, did no better than predicting no change, and those with a gap of over 6 eV were about 1.2 eV off. The work and the dipole are unchecked. About a fifth of the library was added after this comparison: most of its magnets, ordered alloys and semimetals, every crystal of over 24 atoms, and those with Pr, Nd or a noble gas.", "properties": {"valence offset": {"bar": "missed, with a mean error in a change of 0.92 eV, against a bar of 0.35 and 1.76 for predicting no change", "least_change_taken_as_resolved": "0.95 eV"}, "conduction offset": {"bar": "missed, with a mean error in a change of 0.70 eV, against a bar of 0.35 and 1.42 for predicting no change", "least_change_taken_as_resolved": "0.95 eV"}}}, "warnings": ["Nothing tests how far the two crystals would react in time, or whether this interface could be grown. Other faces, endings or oxygen contents can give very different values."], "substrate": {"formula": "SnO2", "space_group": "P4_2/mnm", "lattice_lengths_A": [4.752, 4.752, 3.205], "face": "(100)", "cells_in_the_ending": 1, "outer_planes_before_relaxing": "O, Sn at 0.9 Å, O at 1.8 Å, O at 2.4 Å", "on_the_relaxed_bare_face": "each element's outermost atom lies at a depth of 0.0 Å for O and 1.0 Å for Sn", "hse06_gap_eV": 2.85, "r2scan_rvv10_gap_without_spin_orbit_coupling_eV": 1.75, "spin_orbit_coupling_included": true, "bare_ionisation_energy_eV": 9.29, "bare_electron_affinity_eV": 6.44}, "film": {"formula": "Si2N2O", "space_group": "Cmc2_1", "lattice_lengths_A": [8.874, 5.489, 4.849], "face": "(110)", "cells_in_the_ending": 1, "outer_planes_before_relaxing": "SiN, O at 0.6 Å, N at 1.2 Å, Si₂ at 1.6 Å", "on_the_relaxed_bare_face": "each element's outermost atom lies at a depth of 0.0 Å for N, 0.4 Å for Si and 0.5 Å for O", "note": "The lattice lengths are the unstrained crystal's, and the bare levels the strained film's.", "hse06_gap_eV": 6.65, "r2scan_rvv10_gap_without_spin_orbit_coupling_eV": 5.54, "spin_orbit_coupling_included": false, "bare_ionisation_energy_eV": 7.88, "bare_electron_affinity_eV": 1.23}, "fit": "3 cells of Si₂N₂O(110) on 5 of SnO₂(100), with [001] along [010], in 76.1 Å² and 240 atoms; the film is strained by +2.4% and −2.0% in the plane and −0.7% along its normal", "values": {"valence_offset_eV": 0.96, "conduction_offset_eV": 4.75, "work_of_separation_J_per_m2": 2.05, "shortest_distance_across_A": 1.66, "interface_dipole_eV": -0.45, "alignment": "staggered (type II), with the lower conduction edge in SnO₂ and the higher valence edge in Si₂N₂O"}, "standard_errors": {}, "definitions": {"valence_offset_eV": "The film's valence edge less the substrate's.", "conduction_offset_eV": "The film's conduction edge less the substrate's.", "work_of_separation_J_per_m2": "The energy to part the interface into two relaxed slabs, with the film still strained.", "shortest_distance_across_A": "The shortest distance between an atom of the substrate and one of the film.", "interface_dipole_eV": "How far joining raises the film's levels against the substrate's, from where a common vacuum level puts them."}, "search": ["the learned potential PET-MAD, with D3's dispersion, relaxed 32 placings, and has a work of separation of 2.07 J/m² for this one", "SnO₂ ends, before relaxing and in one cell of its face, in O, Sn at 0.9 Å, O at 1.8 Å, O at 2.4 Å", "Si₂N₂O ends, before relaxing and in one cell of its face, in SiN, O at 0.6 Å, N at 1.2 Å, Si₂ at 1.6 Å"], "other_endings": [], "bonding": "shortest distance across 1.66 Å (Si–O, the film's atom first); contacts within 1.17 times their covalent radii and 0.7 Å of both atoms' shortest: Si–O 3.9 per nm² at 1.66–1.68 Å, N–Sn 3.9 per nm² at 2.10–2.44 Å", "structure": {"cell_A": [[0.0, 4.752, 0.0], [-16.024, 0.0, 0.0], [0.0, 0.0, 50.4]], "symbols": "O Sn O O Sn O O Sn O O Sn O O Sn O O Sn O O Sn O O Sn O O Sn O O Sn O O Sn O O Sn O O Sn O O Sn O O Sn O O Sn O O Sn O O Sn O O Sn O O Sn O O Sn O O Sn O O Sn O O Sn O O Sn O O Sn O O Sn O O Sn O O Sn O O Sn O O Sn O O Sn O O Sn O O Sn O O Sn O O Sn O O Sn O O Sn O O Sn O O Sn O N Si O N Si Si N O Si N N Si O N Si Si N O Si N N Si O N Si Si N O Si N N Si O N Si Si N O Si N N Si O N Si Si N O Si N N Si O N Si Si N O Si N N Si O N Si Si N O Si N N Si O N Si Si N O Si N N Si O N Si Si N O Si N N Si O N Si Si N O Si N N Si O N Si Si N O Si N N Si O N Si Si N O Si N", "substrate_atoms": 120, "positions_from_the_learned_potential_A": [[-12.82, 1.73, 6.81], [-11.22, 2.32, 7.84], [-12.82, 3.43, 8.7], [-11.22, 0.97, 9.36], [-12.82, 0.01, 10.24], [-11.22, 3.82, 11.15], [-12.82, 1.45, 11.7], [-11.22, 2.38, 12.62], [-12.82, 3.3, 13.54], [-11.22, 0.92, 14.07], [-12.82, 0.0, 14.99], [-11.22, 3.83, 15.92], [-12.82, 1.45, 16.44], [-11.22, 2.38, 17.37], [-12.82, 3.3, 18.29], [-11.22, 0.92, 18.82], [-12.82, 0.0, 19.74], [-11.23, 3.82, 20.68], [-12.81, 1.44, 21.28], [-11.2, 2.38, 22.19], [-12.84, 3.24, 23.15], [-11.22, 0.91, 23.74], [-12.86, 4.68, 24.58], [-10.72, 3.38, 25.27], [-9.62, 1.73, 6.81], [-8.01, 2.32, 7.84], [-9.61, 3.43, 8.7], [-8.01, 0.97, 9.36], [-9.62, 0.01, 10.24], [-8.01, 3.82, 11.15], [-9.61, 1.45, 11.7], [-8.01, 2.38, 12.62], [-9.61, 3.3, 13.54], [-8.01, 0.92, 14.07], [-9.61, 0.0, 14.99], [-8.01, 3.83, 15.92], [-9.61, 1.45, 16.44], [-8.01, 2.38, 17.37], [-9.61, 3.3, 18.29], [-8.01, 0.92, 18.82], [-9.61, 0.0, 19.74], [-8.01, 3.81, 20.6], [-9.64, 1.41, 21.25], [-8.02, 2.38, 22.06], [-9.57, 3.4, 22.93], [-7.94, 1.09, 23.63], [-9.48, 0.05, 24.55], [-7.84, 3.9, 25.34], [-6.41, 1.73, 6.81], [-4.81, 2.32, 7.84], [-6.41, 3.43, 8.7], [-4.81, 0.97, 9.36], [-6.41, 0.01, 10.24], [-4.81, 3.82, 11.15], [-6.41, 1.45, 11.7], [-4.81, 2.38, 12.62], [-6.41, 3.3, 13.54], [-4.81, 0.92, 14.07], [-6.41, 0.0, 14.99], [-4.81, 3.83, 15.92], [-6.41, 1.45, 16.44], [-4.81, 2.38, 17.37], [-6.41, 3.3, 18.29], [-4.81, 0.92, 18.82], [-6.41, 0.0, 19.74], [-4.8, 3.81, 20.62], [-6.39, 1.41, 21.21], [-4.78, 2.39, 22.08], [-6.39, 3.36, 22.83], [-4.83, 0.96, 23.63], [-6.38, 4.64, 24.34], [-4.82, 3.45, 25.17], [-3.21, 1.73, 6.81], [-1.6, 2.32, 7.84], [-3.2, 3.43, 8.7], [-1.6, 0.97, 9.36], [-3.21, 0.01, 10.24], [-1.6, 3.82, 11.15], [-3.2, 1.45, 11.7], [-1.6, 2.38, 12.62], [-3.2, 3.3, 13.54], [-1.6, 0.92, 14.07], [-3.2, 0.0, 14.99], [-1.6, 3.83, 15.92], [-3.2, 1.45, 16.44], [-1.6, 2.38, 17.37], [-3.2, 3.3, 18.29], [-1.6, 0.92, 18.82], [-3.2, 0.0, 19.74], [-1.61, 3.82, 20.62], [-3.2, 1.43, 21.23], [-1.62, 2.43, 22.13], [-3.23, 3.41, 23.0], [-1.62, 1.13, 23.69], [-3.24, 0.1, 24.6], [-1.68, 4.12, 25.51], [-0.0, 1.73, 6.81], [-14.42, 2.32, 7.84], [-16.02, 3.43, 8.7], [-14.42, 0.97, 9.36], [-0.0, 0.01, 10.24], [-14.42, 3.82, 11.15], [-16.02, 1.45, 11.7], [-14.42, 2.38, 12.62], [0.0, 3.3, 13.54], [-14.42, 0.92, 14.07], [0.0, 0.0, 14.99], [-14.42, 3.83, 15.92], [0.0, 1.45, 16.44], [-14.42, 2.38, 17.37], [0.0, 3.3, 18.29], [-14.42, 0.92, 18.82], [0.0, 0.0, 19.74], [-14.41, 3.82, 20.67], [-0.01, 1.44, 21.23], [-14.45, 2.37, 22.15], [-0.03, 3.42, 22.92], [-14.45, 0.85, 23.62], [-0.07, 4.74, 24.54], [-14.92, 3.21, 25.24], [-13.98, 3.24, 43.59], [-13.6, 4.73, 43.15], [-12.11, 0.56, 43.03], [-14.8, 0.89, 42.41], [-14.57, 2.57, 42.17], [-10.94, 0.17, 41.92], [-0.06, 3.25, 41.62], [-13.44, 2.79, 40.97], [-11.89, 2.54, 40.52], [-11.48, 0.88, 40.45], [-11.69, 3.26, 38.97], [-11.3, 0.17, 38.9], [-15.12, 0.43, 38.39], [-12.45, 0.88, 37.82], [-12.21, 2.54, 37.49], [-13.93, 0.17, 37.3], [-13.69, 3.26, 36.97], [-11.01, 2.8, 36.41], [-14.83, 2.55, 35.89], [-14.44, 0.89, 35.82], [-14.66, 3.26, 34.34], [-14.26, 0.17, 34.27], [-12.73, 0.43, 33.75], [-15.4, 0.88, 33.18], [-15.16, 2.54, 32.85], [-11.54, 0.17, 32.66], [-11.3, 3.26, 32.33], [-13.97, 2.8, 31.77], [-12.44, 2.53, 31.28], [-12.04, 0.88, 31.2], [-12.28, 3.26, 29.78], [-11.9, 0.15, 29.64], [-15.79, 0.45, 29.05], [-13.13, 0.84, 28.66], [-12.89, 2.5, 28.38], [-14.56, 0.13, 28.02], [-14.32, 3.21, 27.87], [-11.72, 2.71, 27.33], [-15.28, 2.47, 26.65], [-14.89, 0.82, 26.45], [-8.64, 3.24, 43.59], [-8.26, 4.73, 43.15], [-6.77, 0.56, 43.03], [-9.46, 0.89, 42.41], [-9.23, 2.57, 42.17], [-5.6, 0.17, 41.92], [-10.75, 3.25, 41.62], [-8.09, 2.79, 40.97], [-6.55, 2.54, 40.52], [-6.14, 0.88, 40.45], [-6.35, 3.26, 38.97], [-5.96, 0.17, 38.9], [-9.78, 0.43, 38.39], [-7.11, 0.88, 37.82], [-6.87, 2.54, 37.49], [-8.59, 0.17, 37.3], [-8.35, 3.26, 36.97], [-5.67, 2.8, 36.41], [-9.49, 2.55, 35.89], [-9.1, 0.89, 35.82], [-9.32, 3.26, 34.34], [-8.92, 0.17, 34.27], [-7.39, 0.43, 33.75], [-10.06, 0.88, 33.18], [-9.82, 2.54, 32.85], [-6.2, 0.17, 32.66], [-5.96, 3.26, 32.33], [-8.63, 2.8, 31.77], [-7.11, 2.56, 31.21], [-6.68, 0.9, 31.15], [-7.01, 3.29, 29.67], [-6.59, 0.2, 29.55], [-10.43, 0.45, 29.03], [-7.79, 0.92, 28.53], [-7.54, 2.57, 28.17], [-9.25, 0.23, 27.9], [-9.04, 3.3, 27.66], [-6.24, 2.72, 27.19], [-10.27, 2.58, 26.63], [-9.74, 1.0, 26.44], [-3.3, 3.24, 43.59], [-2.92, 4.73, 43.15], [-1.43, 0.56, 43.03], [-4.12, 0.89, 42.41], [-3.88, 2.57, 42.17], [-0.26, 0.17, 41.92], [-5.41, 3.25, 41.62], [-2.75, 2.79, 40.97], [-1.2, 2.54, 40.52], [-0.8, 0.88, 40.45], [-1.0, 3.26, 38.97], [-0.62, 0.17, 38.9], [-4.44, 0.43, 38.39], [-1.76, 0.88, 37.82], [-1.52, 2.54, 37.49], [-3.25, 0.17, 37.3], [-3.01, 3.26, 36.97], [-0.33, 2.8, 36.41], [-4.15, 2.55, 35.89], [-3.76, 0.89, 35.82], [-3.98, 3.26, 34.34], [-3.58, 0.17, 34.27], [-2.05, 0.43, 33.75], [-4.72, 0.88, 33.18], [-4.48, 2.54, 32.85], [-0.86, 0.17, 32.66], [-0.62, 3.26, 32.33], [-3.29, 2.8, 31.77], [-1.77, 2.55, 31.22], [-1.37, 0.89, 31.18], [-1.63, 3.28, 29.68], [-1.26, 0.19, 29.61], [-5.11, 0.44, 28.93], [-2.42, 0.93, 28.59], [-2.1, 2.56, 28.17], [-3.84, 0.24, 27.89], [-3.55, 3.32, 27.62], [-0.79, 2.58, 27.2], [-4.73, 2.59, 26.58], [-4.18, 1.0, 26.38]], "relaxed_positions_A": [[-12.82, 1.73, 6.81], [-11.22, 2.32, 7.84], [-12.82, 3.43, 8.7], [-11.22, 0.97, 9.36], [-12.82, 0.01, 10.24], [-11.22, 3.82, 11.15], [-12.82, 1.45, 11.7], [-11.22, 2.38, 12.62], [-12.82, 3.3, 13.54], [-11.22, 0.92, 14.07], [-12.82, 0.0, 14.99], [-11.22, 3.83, 15.92], [-12.82, 1.45, 16.44], [-11.22, 2.38, 17.37], [-12.82, 3.3, 18.29], [-11.22, 0.92, 18.82], [-12.82, 0.0, 19.74], [-11.24, 3.81, 20.68], [-12.81, 1.44, 21.26], [-11.21, 2.38, 22.19], [-12.84, 3.25, 23.14], [-11.3, 0.91, 23.78], [-12.9, 4.62, 24.61], [-10.82, 3.45, 25.26], [-9.62, 1.73, 6.81], [-8.01, 2.32, 7.84], [-9.61, 3.43, 8.7], [-8.01, 0.97, 9.36], [-9.62, 0.01, 10.24], [-8.01, 3.82, 11.15], [-9.61, 1.45, 11.7], [-8.01, 2.38, 12.62], [-9.61, 3.3, 13.54], [-8.01, 0.92, 14.07], [-9.61, 0.0, 14.99], [-8.01, 3.83, 15.92], [-9.61, 1.45, 16.44], [-8.01, 2.38, 17.37], [-9.61, 3.3, 18.29], [-8.01, 0.92, 18.82], [-9.61, 0.0, 19.74], [-8.02, 3.8, 20.6], [-9.65, 1.39, 21.26], [-8.02, 2.39, 22.06], [-9.59, 3.4, 22.93], [-7.95, 1.09, 23.61], [-9.49, 0.07, 24.54], [-7.87, 3.84, 25.25], [-6.41, 1.73, 6.81], [-4.81, 2.32, 7.84], [-6.41, 3.43, 8.7], [-4.81, 0.97, 9.36], [-6.41, 0.01, 10.24], [-4.81, 3.82, 11.15], [-6.41, 1.45, 11.7], [-4.81, 2.38, 12.62], [-6.41, 3.3, 13.54], [-4.81, 0.92, 14.07], [-6.41, 0.0, 14.99], [-4.81, 3.83, 15.92], [-6.41, 1.45, 16.44], [-4.81, 2.38, 17.37], [-6.41, 3.3, 18.29], [-4.81, 0.92, 18.82], [-6.41, 0.0, 19.74], [-4.8, 3.8, 20.61], [-6.4, 1.42, 21.2], [-4.78, 2.39, 22.08], [-6.39, 3.38, 22.81], [-4.84, 0.95, 23.6], [-6.38, 4.63, 24.34], [-4.8, 3.44, 25.12], [-3.21, 1.73, 6.81], [-1.6, 2.32, 7.84], [-3.2, 3.43, 8.7], [-1.6, 0.97, 9.36], [-3.21, 0.01, 10.24], [-1.6, 3.82, 11.15], [-3.2, 1.45, 11.7], [-1.6, 2.38, 12.62], [-3.2, 3.3, 13.54], [-1.6, 0.92, 14.07], [-3.2, 0.0, 14.99], [-1.6, 3.83, 15.92], [-3.2, 1.45, 16.44], [-1.6, 2.38, 17.37], [-3.2, 3.3, 18.29], [-1.6, 0.92, 18.82], [-3.2, 0.0, 19.74], [-1.6, 3.81, 20.62], [-3.19, 1.43, 21.22], [-1.62, 2.43, 22.12], [-3.21, 3.42, 22.98], [-1.61, 1.14, 23.68], [-3.23, 0.09, 24.59], [-1.64, 4.08, 25.46], [-0.0, 1.73, 6.81], [-14.42, 2.32, 7.84], [-16.02, 3.43, 8.7], [-14.42, 0.97, 9.36], [-0.0, 0.01, 10.24], [-14.42, 3.82, 11.15], [-16.02, 1.45, 11.7], [-14.42, 2.38, 12.62], [0.0, 3.3, 13.54], [-14.42, 0.92, 14.07], [0.0, 0.0, 14.99], [-14.42, 3.83, 15.92], [0.0, 1.45, 16.44], [-14.42, 2.38, 17.37], [0.0, 3.3, 18.29], [-14.42, 0.92, 18.82], [0.0, 0.0, 19.74], [-14.41, 3.82, 20.67], [-0.01, 1.43, 21.23], [-14.45, 2.36, 22.13], [-0.01, 3.4, 22.93], [-14.43, 0.83, 23.61], [-0.06, 4.74, 24.51], [-14.77, 3.24, 25.2], [-13.94, 3.24, 43.55], [-13.55, 4.73, 43.1], [-12.06, 0.56, 42.99], [-14.75, 0.89, 42.36], [-14.52, 2.58, 42.13], [-10.9, 0.17, 41.87], [-0.02, 3.26, 41.58], [-13.39, 2.79, 40.93], [-11.84, 2.55, 40.47], [-11.44, 0.88, 40.41], [-11.64, 3.26, 38.92], [-11.25, 0.17, 38.85], [-15.07, 0.43, 38.34], [-12.4, 0.89, 37.77], [-12.16, 2.55, 37.45], [-13.88, 0.18, 37.26], [-13.64, 3.26, 36.93], [-10.97, 2.8, 36.36], [-14.78, 2.55, 35.84], [-14.39, 0.89, 35.77], [-14.61, 3.27, 34.29], [-14.21, 0.17, 34.22], [-12.68, 0.43, 33.71], [-15.36, 0.89, 33.14], [-15.11, 2.55, 32.81], [-11.5, 0.18, 32.62], [-11.26, 3.26, 32.29], [-13.92, 2.8, 31.73], [-12.4, 2.53, 31.26], [-11.99, 0.88, 31.16], [-12.22, 3.25, 29.75], [-11.85, 0.15, 29.62], [-15.77, 0.48, 28.93], [-13.09, 0.83, 28.64], [-12.85, 2.49, 28.38], [-14.5, 0.13, 27.99], [-14.3, 3.2, 27.85], [-11.75, 2.7, 27.26], [-15.19, 2.47, 26.6], [-14.74, 0.82, 26.38], [-8.59, 3.24, 43.55], [-8.21, 4.73, 43.1], [-6.72, 0.56, 42.99], [-9.41, 0.89, 42.36], [-9.18, 2.58, 42.13], [-5.55, 0.17, 41.87], [-10.7, 3.26, 41.58], [-8.05, 2.79, 40.93], [-6.5, 2.55, 40.47], [-6.09, 0.88, 40.41], [-6.3, 3.26, 38.92], [-5.91, 0.17, 38.85], [-9.73, 0.43, 38.34], [-7.06, 0.89, 37.77], [-6.82, 2.55, 37.45], [-8.54, 0.18, 37.26], [-8.3, 3.26, 36.93], [-5.62, 2.8, 36.36], [-9.44, 2.55, 35.84], [-9.05, 0.89, 35.77], [-9.27, 3.27, 34.29], [-8.87, 0.17, 34.22], [-7.34, 0.43, 33.71], [-10.01, 0.89, 33.14], [-9.77, 2.55, 32.81], [-6.15, 0.18, 32.62], [-5.91, 3.26, 32.29], [-8.58, 2.8, 31.73], [-7.06, 2.56, 31.18], [-6.64, 0.9, 31.1], [-6.98, 3.3, 29.62], [-6.56, 0.2, 29.52], [-10.4, 0.48, 28.98], [-7.75, 0.93, 28.46], [-7.51, 2.59, 28.12], [-9.22, 0.25, 27.86], [-9.03, 3.32, 27.6], [-6.22, 2.75, 27.13], [-10.28, 2.6, 26.6], [-9.73, 1.02, 26.39], [-3.25, 3.24, 43.55], [-2.87, 4.73, 43.1], [-1.38, 0.56, 42.99], [-4.07, 0.89, 42.36], [-3.84, 2.58, 42.13], [-0.21, 0.17, 41.87], [-5.36, 3.26, 41.58], [-2.7, 2.79, 40.93], [-1.16, 2.55, 40.47], [-0.75, 0.88, 40.41], [-0.96, 3.26, 38.92], [-0.57, 0.17, 38.85], [-4.39, 0.43, 38.34], [-1.72, 0.89, 37.77], [-1.48, 2.55, 37.45], [-3.2, 0.18, 37.26], [-2.96, 3.26, 36.93], [-0.28, 2.8, 36.36], [-4.1, 2.55, 35.84], [-3.71, 0.89, 35.77], [-3.93, 3.27, 34.29], [-3.53, 0.17, 34.22], [-2.0, 0.43, 33.71], [-4.67, 0.89, 33.14], [-4.43, 2.55, 32.81], [-0.81, 0.18, 32.62], [-0.57, 3.26, 32.29], [-3.24, 2.8, 31.73], [-1.72, 2.56, 31.18], [-1.32, 0.89, 31.12], [-1.56, 3.27, 29.61], [-1.22, 0.19, 29.56], [-5.08, 0.44, 28.87], [-2.38, 0.92, 28.51], [-2.03, 2.55, 28.1], [-3.8, 0.23, 27.86], [-3.5, 3.32, 27.55], [-0.73, 2.52, 27.08], [-4.71, 2.59, 26.54], [-4.17, 0.99, 26.34]], "largest_force_eV_per_A": 0.059}, "run_times": ["structure search with the learned potential PET-MAD and D3 (240 atoms): 834 s on 16 vCPUs (AMD EPYC).", "r²SCAN+rVV10 potentials and edges of a bulk crystal in our DFT code, 2 runs (6 to 10 atoms): 6 to 12 s each on 16 vCPUs (AMD EPYC, Intel Xeon).", "HSE06 band edges of a bulk crystal in our DFT code, 2 runs (6 to 10 atoms): 5 to 7 s each on 16 vCPUs (AMD EPYC).", "r²SCAN+rVV10 relaxation of a slab in our DFT code, 3 runs (120 to 240 atoms): 98 to 1,000 s each on 16 vCPUs (AMD EPYC).", "r²SCAN+rVV10 single point of a slab in our DFT code, 3 runs (120 to 240 atoms): 74 to 265 s each on 16 vCPUs (AMD EPYC, Intel Xeon)."]}